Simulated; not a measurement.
{"material": "R-3m Bi₂Te₂Se(0001) on F-43m ZnTe(111)B", "family": "junctions of semiconductors and insulators", "design": {"substrate": "ZnTe", "film": "Bi2Te2Se", "fit": 1}, "method": "One abrupt interface between two stoichiometric slabs in vacuum, at 0 K, with the film strained to the substrate. Indices are on the axes of each space group's standard setting. Each crystal was relaxed beforehand in r²SCAN+rVV10 in VASP. The learned potential PET-MAD ranked its faces and endings, and with D3 chose the arrangement, and but for magnetic metals and some other magnets set the film's thinning and inner displacements and each slab's far face, which DFT holds as they are. r²SCAN+rVV10 in our DFT code (PAW, 480 eV, dipole correction) relaxed up to 6 Å on each side of the interface, and the same atoms of each slab alone, for up to three pairs of endings. The values are those of the pair with the highest work of separation less the cost of its two cuts, which is the potential's less what the bare slabs gain in DFT. Band edges are those of the unstrained bulk crystals in HSE06, plus any spin–orbit shift, lined up by the atoms' potentials in each slab's middle, and followed to the interface along any field there. The spin–orbit shifts of Bi₂Te₂Se are HSE06's own, on that build. They're how far the whole zone's edges move, against the mean potential, when the coupling is turned on. The spin–orbit shifts of ZnTe are from r²SCAN in VASP.", "check_against_measurements": {"summary": "The valence offsets were compared with published measurements on 103 pairs, whatever face was measured, and the conduction offsets on 40, many of them derived from measured gaps. They were 0.91 and 0.93 eV off (root mean square). Half of the valence offsets were within 0.38 eV, but 19 missed by over 1 eV, and the worst by 3.9 eV. Sorted afterwards, those with a face that is said to be made neutral by a partly filled plane, or with a warning of a field, did no better than predicting no change, and those with a gap of over 6 eV were about 1.2 eV off. The work and the dipole are unchecked. About a fifth of the library was added after this comparison: most of its magnets, ordered alloys and semimetals, every crystal of over 24 atoms, and those with Pr, Nd or a noble gas.", "properties": {"valence offset": {"bar": "missed, with a mean error in a change of 0.92 eV, against a bar of 0.35 and 1.76 for predicting no change", "least_change_taken_as_resolved": "0.95 eV"}, "conduction offset": {"bar": "missed, with a mean error in a change of 0.70 eV, against a bar of 0.35 and 1.42 for predicting no change", "least_change_taken_as_resolved": "0.95 eV"}}}, "warnings": ["Nothing tests how far the two crystals would react in time, or whether this interface could be grown. Other faces, endings or oxygen contents can give very different values."], "caution": "Some of these results are doubtful; see the notes after them.", "substrate": {"formula": "ZnTe", "space_group": "F-43m", "lattice_lengths_A": [6.085, 6.085, 6.085], "face": "(111)B", "cells_in_the_ending": 4, "outer_planes_before_relaxing": "Zn, Te₄ at 2.6 Å", "on_the_relaxed_bare_face": "each element's outermost atom lies at a depth of 0.0 Å for Te and 0.7 Å for Zn", "hse06_gap_eV": 2.03, "r2scan_rvv10_gap_without_spin_orbit_coupling_eV": 1.83, "spin_orbit_coupling_included": true, "bare_ionisation_energy_eV": 5.72, "bare_electron_affinity_eV": 3.69}, "film": {"formula": "Bi2Te2Se", "space_group": "R-3m", "lattice_lengths_A": [4.306, 4.306, 30.945], "face": "(0001)", "cells_in_the_ending": 1, "outer_planes_before_relaxing": "Te, Bi at 1.8 Å", "on_the_relaxed_bare_face": "each element's outermost atom lies at a depth of 0.0 Å for Te, 1.8 Å for Bi and 3.6 Å for Se", "note": "The lattice lengths are the unstrained crystal's, and the bare levels the strained film's.", "hse06_gap_eV": 0.24, "r2scan_rvv10_gap_without_spin_orbit_coupling_eV": 0.54, "spin_orbit_coupling_included": true, "bare_ionisation_energy_eV": 5.41, "bare_electron_affinity_eV": 5.17}, "fit": "4 cells of Bi₂Te₂Se(0001) on 4 of ZnTe(111)B, with [11-20] along [10-1], in 64.1 Å² and 116 atoms; the film is strained by −0.1% and −0.1% in the plane and +0.7% along its normal", "values": {"valence_offset_eV": null, "conduction_offset_eV": null, "work_of_separation_J_per_m2": 0.35, "shortest_distance_across_A": 2.57, "interface_dipole_eV": null, "alignment": null}, "standard_errors": {}, "definitions": {"valence_offset_eV": "The film's valence edge less the substrate's.", "conduction_offset_eV": "The film's conduction edge less the substrate's.", "work_of_separation_J_per_m2": "The energy to part the interface into two relaxed slabs, with the film still strained.", "shortest_distance_across_A": "The shortest distance between an atom of the substrate and one of the film.", "interface_dipole_eV": "How far joining raises the film's levels against the substrate's, from where a common vacuum level puts them."}, "search": ["the learned potential PET-MAD, with D3's dispersion, relaxed 32 placings of 2 pairs of endings, and has a work of separation of 0.42 J/m² for this one", "ZnTe(111)B is made neutral by a partly filled outer plane, and ends, before relaxing and in 4 cells of its face, in Zn, Te₄ at 2.6 Å", "Bi₂Te₂Se ends, before relaxing and in one cell of its face, in Te, Bi at 1.8 Å"], "other_endings": null, "bonding": "shortest distance across 2.57 Å (Te–Zn, the film's atom first); contacts within 1.17 times their covalent radii and 0.7 Å of both atoms' shortest: Te–Zn 1.6 per nm² at 2.57 Å", "structure": {"cell_A": [[8.606, 0.0, 0.0], [-4.303, 7.453, 0.0], [0.0, 0.0, 67.2]], "symbols": "Zn Zn Zn Te Te Te Te Zn Zn Zn Zn Te Te Te Te Zn Zn Zn Zn Te Te Te Te Zn Zn Zn Zn Te Te Te Te Zn Zn Zn Zn Te Te Te Te Zn Zn Zn Zn Te Te Te Te Zn Zn Zn Zn Te Te Te Te Zn Te Bi Se Bi Te Te Bi Se Bi Te Te Bi Se Bi Te Te Bi Se Bi Te Te Bi Se Bi Te Te Bi Se Bi Te Te Bi Se Bi Te Te Bi Se Bi Te Te Bi Se Bi Te Te Bi Se Bi Te Te Bi Se Bi Te Te Bi Se Bi Te", "substrate_atoms": 56, "positions_from_the_learned_potential_A": [[2.31, 6.12, 7.25], [4.3, 2.67, 7.25], [-2.31, 6.13, 7.25], [-1.95, 3.61, 7.28], [-0.0, 0.24, 7.28], [1.94, 3.61, 7.28], [4.31, 0.0, 7.33], [0.0, 0.01, 9.92], [-2.14, 3.73, 9.92], [4.3, 0.0, 10.01], [2.14, 3.73, 9.92], [0.0, 4.97, 10.85], [2.15, 1.25, 10.85], [4.3, 4.97, 10.82], [6.46, 1.25, 10.85], [2.15, 1.24, 13.47], [-0.0, 4.97, 13.47], [6.45, 1.24, 13.47], [4.3, 4.97, 13.47], [2.15, 6.21, 14.35], [4.3, 2.48, 14.35], [-2.15, 6.21, 14.35], [0.0, 2.48, 14.35], [4.3, 2.48, 16.99], [2.15, 6.21, 16.99], [0.0, 2.48, 16.99], [-2.15, 6.21, 16.99], [-0.0, 0.0, 17.86], [-2.15, 3.73, 17.86], [4.3, 0.0, 17.86], [2.15, 3.73, 17.86], [-2.15, 3.73, 20.5], [-0.0, 0.0, 20.5], [2.15, 3.73, 20.5], [4.3, 0.0, 20.5], [2.15, 1.24, 21.38], [-0.0, 4.97, 21.38], [6.45, 1.24, 21.38], [4.3, 4.97, 21.38], [-0.0, 4.97, 24.01], [2.15, 1.24, 24.01], [4.3, 4.97, 24.01], [6.45, 1.24, 24.01], [4.3, 2.48, 24.94], [2.15, 6.21, 24.93], [-0.0, 2.48, 24.68], [-2.15, 6.21, 24.93], [2.03, 6.27, 27.62], [4.3, 2.35, 27.62], [-2.04, 6.27, 27.62], [0.0, 2.48, 27.19], [-2.11, 3.69, 28.43], [-0.01, 0.04, 28.43], [2.1, 3.7, 28.44], [-0.01, 7.44, 28.7], [-0.01, 2.47, 29.64], [6.46, 3.71, 59.95], [6.45, 1.22, 58.2], [-0.0, 2.46, 56.35], [-0.01, 7.43, 54.51], [6.45, 1.22, 52.75], [-0.01, 2.46, 49.58], [-0.01, 7.43, 47.82], [6.45, 1.22, 45.97], [-0.01, 2.46, 44.13], [4.3, 7.43, 42.37], [6.45, 1.22, 39.2], [-0.01, 2.46, 37.44], [6.46, 3.71, 35.61], [6.36, 1.17, 33.77], [-0.0, 2.46, 32.19], [2.15, 3.71, 59.95], [2.15, 1.22, 58.2], [4.3, 2.46, 56.35], [4.3, 7.43, 54.51], [2.14, 1.22, 52.75], [4.3, 2.46, 49.58], [4.3, 7.43, 47.82], [2.15, 1.22, 45.97], [4.3, 2.46, 44.13], [-0.01, 7.43, 42.37], [2.15, 1.22, 39.2], [4.3, 2.46, 37.44], [2.14, 3.71, 35.6], [2.24, 1.17, 33.77], [4.3, 2.47, 31.95], [4.3, 7.44, 59.95], [4.3, 4.95, 58.2], [-2.15, 6.19, 56.35], [2.15, 3.7, 54.51], [4.3, 4.95, 52.75], [-2.16, 6.19, 49.58], [2.15, 3.7, 47.82], [4.3, 4.95, 45.97], [-2.16, 6.19, 44.13], [6.45, 3.7, 42.37], [4.3, 4.95, 39.2], [-2.16, 6.19, 37.44], [4.3, 7.44, 35.6], [4.3, 4.95, 33.72], [-2.15, 6.19, 31.95], [0.0, 7.44, 59.95], [-0.0, 4.95, 58.2], [2.15, 6.19, 56.35], [6.45, 3.7, 54.51], [-0.01, 4.95, 52.75], [2.15, 6.19, 49.58], [6.45, 3.7, 47.82], [-0.01, 4.95, 45.97], [2.15, 6.19, 44.13], [2.14, 3.7, 42.37], [-0.01, 4.95, 39.2], [2.15, 6.19, 37.44], [-0.0, 7.43, 35.61], [-0.0, 5.05, 33.77], [2.15, 6.19, 31.95]], "relaxed_positions_A": [[2.31, 6.12, 7.25], [4.3, 2.67, 7.25], [-2.31, 6.13, 7.25], [-1.95, 3.61, 7.28], [-0.0, 0.24, 7.28], [1.94, 3.61, 7.28], [4.31, 0.0, 7.33], [0.0, 0.01, 9.92], [-2.14, 3.73, 9.92], [4.3, 0.0, 10.01], [2.14, 3.73, 9.92], [0.0, 4.97, 10.85], [2.15, 1.25, 10.85], [4.3, 4.97, 10.82], [6.46, 1.25, 10.85], [2.15, 1.24, 13.47], [0.0, 4.97, 13.47], [6.45, 1.24, 13.47], [4.3, 4.97, 13.47], [2.15, 6.21, 14.35], [4.3, 2.48, 14.35], [-2.15, 6.21, 14.35], [0.0, 2.48, 14.35], [4.3, 2.48, 16.99], [2.15, 6.21, 16.99], [0.0, 2.48, 16.99], [-2.15, 6.21, 16.99], [0.0, 0.0, 17.86], [-2.15, 3.73, 17.86], [4.3, 0.0, 17.86], [2.15, 3.73, 17.86], [-2.15, 3.73, 20.5], [0.0, 0.0, 20.5], [2.15, 3.73, 20.5], [4.3, 0.0, 20.5], [2.15, 1.24, 21.38], [0.0, 4.97, 21.38], [6.45, 1.24, 21.38], [4.3, 4.97, 21.38], [0.0, 4.97, 24.01], [2.15, 1.24, 24.01], [4.3, 4.97, 24.01], [6.45, 1.24, 24.01], [4.3, 2.48, 24.94], [2.15, 6.21, 24.95], [0.0, 2.48, 24.68], [-2.15, 6.21, 24.94], [2.02, 6.28, 27.61], [4.29, 2.34, 27.61], [-2.04, 6.28, 27.61], [-0.0, 2.48, 27.17], [-2.12, 3.7, 28.45], [-0.01, 0.04, 28.46], [2.11, 3.7, 28.46], [-0.01, 7.45, 28.72], [-0.01, 2.48, 29.63], [6.47, 3.71, 59.98], [6.46, 1.23, 58.23], [0.01, 2.47, 56.38], [0.0, 7.43, 54.54], [6.46, 1.22, 52.78], [0.0, 2.46, 49.61], [0.0, 7.43, 47.85], [6.46, 1.22, 46.0], [0.0, 2.46, 44.16], [4.31, 7.43, 42.39], [6.46, 1.22, 39.23], [0.0, 2.46, 37.47], [6.46, 3.7, 35.62], [6.37, 1.17, 33.78], [-0.01, 2.47, 32.19], [2.16, 3.71, 59.98], [2.16, 1.23, 58.23], [4.31, 2.47, 56.38], [4.31, 7.43, 54.54], [2.15, 1.22, 52.78], [4.31, 2.46, 49.61], [4.31, 7.43, 47.85], [2.15, 1.22, 46.0], [4.31, 2.46, 44.16], [0.0, 7.43, 42.39], [2.15, 1.22, 39.23], [4.31, 2.46, 37.47], [2.15, 3.7, 35.62], [2.23, 1.18, 33.78], [4.3, 2.47, 31.96], [4.31, 7.44, 59.98], [4.31, 4.95, 58.23], [-2.14, 6.19, 56.38], [2.15, 3.71, 54.54], [4.31, 4.95, 52.78], [-2.15, 6.19, 49.61], [2.15, 3.71, 47.85], [4.31, 4.95, 46.0], [-2.15, 6.19, 44.16], [6.46, 3.71, 42.39], [4.31, 4.95, 39.23], [-2.15, 6.19, 37.47], [4.31, 7.44, 35.62], [4.31, 4.95, 33.72], [-2.15, 6.19, 31.96], [0.01, 7.44, 59.98], [0.01, 4.95, 58.23], [2.16, 6.19, 56.38], [6.46, 3.71, 54.54], [0.0, 4.95, 52.78], [2.15, 6.19, 49.61], [6.46, 3.71, 47.85], [0.0, 4.95, 46.0], [2.15, 6.19, 44.16], [2.15, 3.71, 42.39], [0.0, 4.95, 39.23], [2.15, 6.19, 37.47], [-0.0, 7.44, 35.61], [0.0, 5.04, 33.78], [2.15, 6.19, 31.96]], "largest_force_eV_per_A": 0.013}, "notes_on_the_results": {"known_limit": "No atom of ZnTe moved so far in the joined cell, so that slab may have rearranged differently there, or not at all. Our DFT code often warns that a k-mesh, which is shifted off Γ, lacks the crystal's symmetry. For 107 bulk crystals with that warning, the HSE06 gaps were within 0.1 eV of VASP's. Its effect on the slabs is untested.", "warnings": ["ZnTe's bare levels, and so the dipole, are those of its partly filled plane, and may be far from a real surface's. So may the line-up, where the crystals hardly bond.", "Spin–orbit coupling may close or invert Bi₂Te₂Se's gap, so its edges may be out by a few tenths of an eV.", "The joined cell has rearranged, moving an atom of Zn in ZnTe by 2.9 Å, and another search could end elsewhere.", "Alone, the slab of ZnTe has rearranged, moving an atom of Zn by 4.1 Å, much as in the joined cell. Its bare levels are that slab's, and the work is measured against it.", "The comparison with measurements had no search of the whole zone, and took every spin–orbit shift from r²SCAN, so it doesn't test how the edges of Bi₂Te₂Se are found here."], "why_null": "Values of valence_offset_eV, conduction_offset_eV, interface_dipole_eV, alignment and other_endings that aren't known to be sound are left out."}, "run_times": ["structure search with the learned potential PET-MAD and D3 (116 atoms): 231 s on 16 vCPUs (AMD EPYC).", "r²SCAN+rVV10 potentials and edges of a bulk crystal in our DFT code, 2 runs (2 to 5 atoms): 4 to 8 s each on 16 vCPUs (AMD EPYC).", "HSE06 band edges of a bulk crystal in our DFT code, 2 runs (2 to 5 atoms): 10 to 26 s each on 16 vCPUs (AMD EPYC, Intel Xeon).", "r²SCAN+rVV10 relaxation of a slab in our DFT code, 5 runs (56 to 116 atoms): 33 to 592 s each on 16 vCPUs (AMD EPYC, Intel Xeon).", "r²SCAN+rVV10 single point of a slab in our DFT code, 5 runs (56 to 116 atoms): 55 to 615 s each on 16 vCPUs (AMD EPYC, Intel Xeon).", "HSE06 band edges of ZnTe, at listed points and over the zone, in our DFT code (2 atoms): 11 s on 16 vCPUs (Intel Xeon).", "HSE06 band edges of Bi₂Te₂Se, at listed points and over the zone, in our DFT code (5 atoms): 17 s on 16 vCPUs (Intel Xeon).", "HSE06 band edges of Bi₂Te₂Se over the zone, without and with spin–orbit coupling, each started from r²SCAN, in our DFT code (5 atoms): 172 s on 16 vCPUs (Intel Xeon)."]}